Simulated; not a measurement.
{"material": "Fm-3m AcH₂(111) on R-3 CrGeTe₃(0001)", "family": "metals on semiconductors and insulators", "design": {"substrate": "CrGeTe3", "film": "AcH2", "fit": 1}, "method": "One abrupt interface between two stoichiometric slabs in vacuum, at 0 K, with the film strained to the substrate. Indices are on the axes of each space group's standard setting. Each crystal was relaxed beforehand in r²SCAN+rVV10 in VASP. The learned potential PET-MAD ranked its faces and endings, and with D3 chose the arrangement, and but for magnetic metals and some other magnets set the film's thinning and inner displacements and each slab's far face, which DFT holds as they are. r²SCAN+rVV10 in our DFT code (PAW, 480 eV, dipole correction) relaxed up to 6 Å on each side of the interface, and the same atoms of each slab alone, for up to three pairs of endings. The values are those of the pair with the highest work of separation less the cost of its two cuts, which is the potential's less what the bare slabs gain in DFT. Band edges are those of the unstrained bulk crystals in HSE06, plus any spin–orbit shift, lined up by the atoms' potentials in each slab's middle, and followed to the interface along any field there. The spin–orbit shifts of CrGeTe₃ are HSE06's own, on that build. They're how far the whole zone's edges move, against the mean potential, when the coupling is turned on.", "check_against_measurements": {"summary": "The barriers were compared with published measurements on 249 pairs, whatever face was measured and with a pair's two barriers related by its measured gap, and were 0.45 eV off for electrons and 0.53 for holes (root mean square), with the largest misses on wide gaps. Their differences between two substrates under one metal beat predicting none, though for electrons only narrowly without the gaps of over 5 eV, but those between two metals on one substrate didn't: they were 0.44 eV off against 0.38, though 70% of those measured at 0.2 eV or more had the right sign. The works were compared with those of 62 pairs, mostly from liquid drops on ceramics or glass and then raised by 28% (the median by which the solid metals' calculated surface energies exceed their liquids' measured surface tensions), and were 0.76 J/m² too high on average, most of all on nitrides, SiC and diamond, and their differences were worse than predicting none (1.04 against 0.54 J/m²). The dipole is unchecked. Where two metals' barriers were calculated to differ by 0.65 eV or more, the measured difference was typically a third of that, so a ranking of metals is the calculation's, and may not hold in real contacts. The 25 electron barriers that were calculated at 0.6 eV or less, with 1.5 eV or more for holes, were 0.5 eV too low on average. About a fifth of the library was added after this comparison: most of its magnets, ordered alloys and semimetals, every crystal of over 24 atoms, and those with Pr, Nd or a noble gas. Eleven electron barriers with those metals, seven of them Cr's, were then 0.77 eV off, or 0.43 without Cr on BN, which was 2.2 eV too low. Three more were stopped unfinished.", "properties": {"electron barrier": {"bar": "missed, with an error in a change of substrate of 0.63 eV, against a bar of 0.40 and 1.31 for predicting no change", "least_change_taken_as_resolved": "0.65 eV"}, "hole barrier": {"bar": "missed, with an error in a change of substrate of 0.80 eV, against a bar of 0.40 and 1.71 for predicting no change", "least_change_taken_as_resolved": "0.8 eV"}}, "failed": {"a barrier's change between two metals on one substrate": "an error of 0.44 eV, against a bar of 0.40 and 0.38 for predicting no change", "work of separation": "an error in a change of 1.04 J/m², against a bar of 0.45 and 0.54 for predicting no change"}}, "known_limit": "Against measurements of liquid metals on crystals with a gap, this method's works of separation did worse than predicting no change. They are those of ideal, clean faces, and can be many times the measured ones, above all on diamond, SiC and nitrides. Our DFT code often warns that a k-mesh, which is shifted off Γ, lacks the crystal's symmetry. For 107 bulk crystals with that warning, the HSE06 gaps were within 0.1 eV of VASP's. Its effect on the slabs is untested.", "warnings": ["HSE06 can miss a magnet's gap by over 1 eV. It makes those of iron(III)'s and chromium(III)'s oxides too wide, and those of manganese(II)'s compounds too narrow.", "Nothing tests how far the two crystals would react in time, or whether this interface could be grown. Other faces, endings or oxygen contents can give very different values."], "caution": "Some of these results are doubtful; see the notes after them.", "substrate": {"formula": "CrGeTe3", "space_group": "R-3", "lattice_lengths_A": [6.875, 6.875, 20.793], "face": "(0001)", "cells_in_the_ending": 1, "outer_planes_before_relaxing": "Te₃, Ge at 0.5 Å, Cr₂ at 1.7 Å, Ge at 2.9 Å", "on_the_relaxed_bare_face": "each element's outermost atom lies at a depth of 0.0 Å for Te, 0.5 Å for Ge and 1.7 Å for Cr", "hse06_gap_eV": 0.55, "r2scan_rvv10_gap_without_spin_orbit_coupling_eV": 0.65, "spin_orbit_coupling_included": true, "bare_ionisation_energy_eV": 5.11, "bare_electron_affinity_eV": 4.56}, "film": {"formula": "AcH2", "space_group": "Fm-3m", "lattice_lengths_A": [5.901, 5.901, 5.901], "face": "(111)", "cells_in_the_ending": 1, "outer_planes_before_relaxing": "H, Ac at 0.9 Å, H at 1.7 Å", "on_the_relaxed_bare_face": "each element's outermost atom lies at a depth of 0.0 Å for H and 1.1 Å for Ac", "note": "The lattice lengths are the unstrained crystal's, and the bare levels the strained film's.", "bare_work_function_eV": 2.57}, "fit": "3 cells of AcH₂(111) on 1 of CrGeTe₃(0001), with [11-2] along [2-1-10], in 40.9 Å² and 76 atoms; the film is strained by −4.9% and −4.9% in the plane and +2.3% along its normal", "values": {"electron_barrier_eV": 0.23, "hole_barrier_eV": 0.32, "work_of_separation_J_per_m2": 1.19, "shortest_distance_across_A": 2.93, "interface_dipole_eV": -2.22}, "standard_errors": {}, "definitions": {"electron_barrier_eV": "The substrate's conduction edge less the Fermi level.", "hole_barrier_eV": "The Fermi level less the substrate's valence edge.", "work_of_separation_J_per_m2": "The energy to part the interface into two relaxed slabs, with the film still strained.", "shortest_distance_across_A": "The shortest distance between an atom of the substrate and one of the film.", "interface_dipole_eV": "How far joining raises the film's levels against the substrate's, from where a common vacuum level puts them."}, "search": ["the learned potential PET-MAD, with D3's dispersion, relaxed 32 placings, and has a work of separation of 1.32 J/m² for this one", "CrGeTe₃ ends, before relaxing and in one cell of its face, in Te₃, Ge at 0.5 Å, Cr₂ at 1.7 Å, Ge at 2.9 Å", "AcH₂ ends, before relaxing and in one cell of its face, in H, Ac at 0.9 Å, H at 1.7 Å", "the potential has no spin, and was given Al in place of Cr", "in the search, magnetic CrGeTe₃ kept its bulk's structure throughout"], "other_endings": [], "bonding": "shortest distance across 2.93 Å (H–Ge, the film's atom first); contacts within 1.17 times their covalent radii and 0.7 Å of both atoms' shortest: Ac–Te 22.0 per nm² at 3.44–3.66 Å", "magnetism": ["bulk CrGeTe₃ is ferromagnetic, with 3.3 µB on Cr and 3.0 µB for each formula unit, which came lowest from 8 collinear starts in VASP's r²SCAN before it was relaxed, though another nearly ties with it; longer and non-collinear orders weren't tried, and the real crystal's may differ", "in our DFT code's spheres, which differ from VASP's, its magnetic atoms nearest the interface have 3.6 µB on Cr, against 3.2 µB on Cr at the bare face; inside the slab they have 3.2 µB on Cr", "CrGeTe₃'s spin–orbit shifts are for one arbitrary direction of its spins", "with spins started as in the bulk, the joined cell has 26.7 µB, and its parts 24.0"], "moments_of_the_structures_atoms_bohr_magnetons": [-0.09, -0.09, -0.09, 0.03, 3.2, 3.19, 0.03, -0.09, -0.09, -0.09, -0.09, -0.09, -0.09, 0.03, 3.2, 3.2, 0.03, -0.09, -0.09, -0.09, -0.09, -0.09, -0.09, 0.03, 3.22, 3.21, 0.03, -0.09, -0.09, -0.09, -0.09, -0.09, -0.09, 0.05, 3.62, 3.56, 0.03, -0.03, -0.03, -0.03, 0.0, 0.01, 0.0, 0.0, 0.02, 0.01, 0.01, 0.01, -0.0, -0.0, 0.01, 0.0, 0.0, 0.01, 0.0, 0.0, 0.02, 0.01, 0.01, 0.01, -0.0, -0.0, 0.01, 0.0, 0.0, 0.01, 0.0, 0.0, 0.02, 0.01, 0.01, 0.01, -0.0, -0.0, 0.01, 0.0], "structure": {"cell_A": [[6.875, 0.0, 0.0], [3.438, 5.954, 0.0], [0.0, 0.0, 51.84]], "symbols": "Te Te Te Ge Cr Cr Ge Te Te Te Te Te Te Ge Cr Cr Ge Te Te Te Te Te Te Ge Cr Cr Ge Te Te Te Te Te Te Ge Cr Cr Ge Te Te Te H Ac H H Ac H H Ac H H Ac H H Ac H H Ac H H Ac H H Ac H H Ac H H Ac H H Ac H H Ac H", "substrate_atoms": 40, "positions_from_the_learned_potential_A": [[2.15, 0.2, 6.8], [5.62, 1.76, 6.8], [2.54, 3.99, 6.8], [6.88, 3.97, 7.33], [3.44, 1.98, 8.5], [6.88, 0.0, 8.55], [6.88, 3.97, 9.71], [1.29, 1.78, 10.25], [4.69, 0.22, 10.25], [4.34, 3.95, 10.25], [9.03, 4.17, 13.73], [5.62, 5.73, 13.73], [5.97, 2.0, 13.73], [3.44, 1.98, 14.26], [3.44, 5.95, 15.43], [6.88, 3.97, 15.48], [3.44, 1.98, 16.65], [8.16, 5.75, 17.18], [4.69, 4.19, 17.18], [7.78, 1.96, 17.18], [5.59, 2.19, 20.66], [2.19, 3.75, 20.66], [2.54, 0.02, 20.66], [3.44, 5.95, 21.19], [6.88, 3.97, 22.36], [3.44, 1.98, 22.41], [3.44, 5.95, 23.58], [4.72, 3.77, 24.11], [8.13, 2.21, 24.11], [7.78, 5.93, 24.11], [2.15, 0.2, 27.59], [5.62, 1.76, 27.59], [2.54, 3.99, 27.59], [6.88, 3.97, 28.12], [3.44, 1.98, 29.29], [6.88, 0.0, 29.34], [6.88, 3.97, 30.51], [1.29, 1.78, 31.04], [4.69, 0.22, 31.04], [4.34, 3.95, 31.04], [8.01, 2.01, 45.04], [9.16, 3.99, 44.15], [6.87, 3.99, 43.27], [9.16, 3.98, 41.71], [6.87, 3.98, 40.77], [8.01, 2.0, 39.85], [6.86, 3.98, 38.24], [8.01, 2.0, 37.35], [9.16, 3.98, 36.35], [8.01, 2.0, 34.82], [9.15, 3.98, 33.83], [6.86, 3.98, 33.32], [4.58, 0.02, 45.04], [5.73, 2.01, 44.15], [3.43, 2.0, 43.27], [5.72, 2.0, 41.71], [3.43, 2.0, 40.77], [4.58, 0.01, 39.85], [3.43, 2.0, 38.24], [4.57, 0.01, 37.34], [5.72, 1.99, 36.35], [4.58, 0.02, 34.82], [5.72, 2.0, 33.82], [3.43, 2.0, 33.4], [4.58, 3.99, 45.04], [2.29, 0.02, 44.15], [6.87, 0.02, 43.27], [2.28, 0.01, 41.71], [6.87, 0.01, 40.77], [4.58, 3.98, 39.85], [6.86, 0.01, 38.24], [4.57, 3.98, 37.34], [2.28, 0.01, 36.36], [4.56, 3.97, 34.82], [2.28, 0.01, 33.86], [6.87, 0.01, 33.37]], "relaxed_positions_A": [[2.15, 0.2, 6.8], [5.62, 1.76, 6.8], [2.54, 3.99, 6.8], [6.88, 3.97, 7.33], [3.44, 1.98, 8.5], [6.88, 0.0, 8.55], [6.88, 3.97, 9.71], [1.29, 1.78, 10.25], [4.69, 0.22, 10.25], [4.34, 3.95, 10.25], [9.03, 4.17, 13.73], [5.62, 5.73, 13.73], [5.97, 2.0, 13.73], [3.44, 1.98, 14.26], [3.44, 5.95, 15.43], [6.88, 3.97, 15.48], [3.44, 1.98, 16.65], [8.16, 5.75, 17.18], [4.69, 4.19, 17.18], [7.78, 1.96, 17.18], [5.59, 2.19, 20.66], [2.19, 3.75, 20.66], [2.54, 0.02, 20.66], [3.44, 5.95, 21.19], [6.88, 3.97, 22.36], [3.44, 1.98, 22.41], [3.44, 5.95, 23.58], [4.72, 3.77, 24.11], [8.13, 2.21, 24.11], [7.78, 5.93, 24.11], [2.15, 0.2, 27.53], [5.63, 1.77, 27.52], [2.53, 4.0, 27.52], [6.87, 3.97, 28.02], [3.44, 1.99, 29.2], [6.87, -0.0, 29.25], [6.87, 3.97, 30.44], [1.26, 1.8, 31.09], [4.68, 0.19, 31.09], [4.36, 3.97, 31.1], [8.02, 2.01, 45.11], [9.16, 3.99, 44.21], [6.87, 3.99, 43.33], [9.16, 3.98, 41.77], [6.87, 3.98, 40.83], [8.02, 2.0, 39.91], [6.86, 3.98, 38.3], [8.01, 1.99, 37.36], [9.16, 3.98, 36.35], [8.02, 1.99, 34.85], [9.15, 3.98, 33.84], [6.87, 3.98, 33.38], [4.58, 0.02, 45.11], [5.73, 2.01, 44.21], [3.43, 2.0, 43.33], [5.72, 2.0, 41.77], [3.43, 2.0, 40.83], [4.58, 0.01, 39.91], [3.43, 1.99, 38.3], [4.58, 0.01, 37.36], [5.72, 1.99, 36.34], [4.58, 0.02, 34.85], [5.73, 2.0, 33.83], [3.43, 1.99, 33.5], [4.58, 3.99, 45.11], [2.29, 0.02, 44.21], [6.87, 0.02, 43.33], [2.28, 0.01, 41.77], [6.87, 0.01, 40.83], [4.58, 3.98, 39.91], [6.86, 0.01, 38.3], [4.58, 3.98, 37.36], [2.28, 0.01, 36.35], [4.57, 3.97, 34.85], [2.29, 0.0, 33.84], [6.87, 0.01, 33.48]], "largest_force_eV_per_A": 0.069}, "notes_on_the_results": {"warnings": ["The comparison with measurements had no search of the whole zone, and took every spin–orbit shift from r²SCAN, so it doesn't test how the edges of CrGeTe₃ are found here."]}, "run_times": ["structure search with the learned potential PET-MAD and D3 (76 atoms): 113 s on 16 vCPUs (AMD EPYC).", "r²SCAN+rVV10 potentials and edges of a bulk crystal in our DFT code (10 atoms): 16 s on 16 vCPUs (AMD EPYC).", "HSE06 band edges of a bulk crystal in our DFT code (10 atoms): 57 s on 16 vCPUs (Intel Xeon).", "r²SCAN+rVV10 relaxation of a slab in our DFT code, 3 runs (36 to 76 atoms): 182 to 4,868 s each on 16 vCPUs (Intel Xeon).", "r²SCAN+rVV10 single point of a slab in our DFT code (76 atoms): 1,393 s on 60 vCPUs (Intel Xeon).", "r²SCAN+rVV10 relaxation of a slab in our DFT code (40 atoms): 64 s on 16 vCPUs (AMD EPYC).", "r²SCAN+rVV10 single point of a slab in our DFT code (40 atoms): 69 s on 16 vCPUs (AMD EPYC).", "r²SCAN+rVV10 single point of a slab in our DFT code (36 atoms): 33 s on 16 vCPUs (AMD EPYC).", "HSE06 band edges of CrGeTe₃, at listed points and over the zone, in our DFT code (10 atoms): 70 s on 16 vCPUs (AMD EPYC).", "HSE06 band edges of CrGeTe₃ over the zone, without and with spin–orbit coupling, each started from r²SCAN, in our DFT code (10 atoms): 4,321 s on 16 vCPUs (Intel Xeon)."]}